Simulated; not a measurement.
{"subject": "Segregation of Ta to the Σ9 (221)[1-10] symmetric tilt boundary of Ir (fcc)", "series": ["Guests at the Σ9 (221)[1-10] symmetric tilt boundary of Ir (fcc), in which the guest changes", "Ta at the grain boundaries of Ir (fcc), in which the boundary changes", "Ta at the Σ9 (221)[1-10] symmetric tilt boundary of fcc metals, in which the host changes"], "method": "Plane-wave PAW r²SCAN, at a cutoff of 570 eV, with no spin–orbit coupling, zero-point energy or entropy. The periodic cell has 152 sites and one guest for every 0.89 nm² of the boundary, 9.8 Å from its images. Its size is fixed, and its second boundary, whose atoms are held, is 12.5 Å away. The learned potential PET-MAD proposed forms at the boundary from 21 starts. r²SCAN relaxed 6 of those forms, mostly the likeliest to be lowest. The perfect crystal, in a cell of 108 sites, was searched likewise. The starts had the guest both on sites and in holes, and an atom that it replaces goes to the perfect crystal. A guest beside a vacancy wasn't tried, and a large one may lie lower there. Relaxations ran to 0.015 eV/Å, looser than the program's default, on 4 k-points with a Gaussian smearing of 0.25 eV. Each energy is a single point on 28 k-points, at a smearing of 0.15 eV, with a search for lower electronic states, extrapolated to no smearing. In those the program solves a few k-points and interpolates to the rest, which isn't its default, and the search's trials take a coarser mesh. The other cells' meshes are about as dense. The other methods are such single points on r²SCAN's lowest structures, scaled to their own volume of Ir: PBEsol (330 eV, lengths × 0.9959) and RPBE (330 eV, lengths × 1.011). Neighbours are an element's atoms up to 1.25 times as far as its nearest. A segregation energy is a form's energy less that of the guest's lowest form in the perfect crystal, so a negative one means that the boundary binds it. Whether the guest would dissolve or precipitate isn't tested.", "known_errors": "In our tests on 14 cases in metals, twice the area moved the lowest segregation energy by 0.04 eV on average (6% of the mean size, and at most 0.20 eV), and the change in the work of separation by 0.05 eV on average (5% of the mean size, and at most 0.39 eV). Harder searches on other potentials found a form over 0.05 eV lower, in the bulk or at the boundary, in none of 40 random cases, and on the faces in 1 of 40.", "lab_check": "This sort missed its lab check, of segregation energies in metals. Differences between guests' enthalpies in one metal were off by 0.43 eV, or 139% of their measured size. The median of three of our higher-energy boundaries stood for a polycrystal. Ours is the lowest site's energy at 0 K, while a measurement is made hot, and averages over many sites.", "clean_boundary": {"method": "r²SCAN", "crystal": "fcc", "sigma": 9, "disorientation_deg": 38.94, "energy_J_m2": 1.286, "excess_volume_A": 0.3, "work_of_separation_J_m2": 4.45, "roomiest_hole_radius_A": 2.12, "roomiest_hole_radius_in_the_bulk_A": 1.92, "repeat_in_coincidence_cells": 1, "found_by": "A search of 1,811 trials on interatomic potentials, ranked by the learned PET-MAD, varied the grains' slide, the boundary's number of atoms and its repeat, at the crystal's composition. r²SCAN relaxed the lowest candidates, and this is the lowest of those that ended soundly, or the simplest that ties with it."}, "in_the_perfect_crystal": [{"form": "in place of Ir", "r²SCAN": {"site_without_the_guest": {"neighbours": "12 Ir at a mean 2.72 Å", "Voronoi_volume_A3": 14.2}, "guest_to_neighbours_A": {"Ir": [2.72, 2.72, 2.72, 2.72, 2.72, 2.72, 2.72, 2.72, 2.72, 2.72, 2.72, 2.72]}, "guest_Voronoi_volume_A3": 14.2, "largest_move_of_the_host_A": 0.03, "guest_Bader_charge_e": 1.77}}], "at_the_boundary": [{"form": "in place of Ir, 3.7 Å from the plane", "such_places_per_nm2": 9.02, "r²SCAN": {"site_without_the_guest": {"neighbours": "12 Ir at a mean 2.72 Å", "Voronoi_volume_A3": 14.2}, "guest_to_neighbours_A": {"Ir": [2.65, 2.7, 2.71, 2.71, 2.72, 2.72, 2.72, 2.72, 2.72, 2.78, 2.78, 2.79]}, "guest_Voronoi_volume_A3": 14.3, "largest_move_of_the_host_A": 0.05, "guest_Bader_charge_e": 1.79, "segregation_energy_eV": -0.27}}, {"form": "in place of Ir, 1.2 Å from the plane (the roomiest site)", "such_places_per_nm2": 9.02, "r²SCAN": {"site_without_the_guest": {"neighbours": "10 Ir at a mean 2.68 Å", "Voronoi_volume_A3": 15.4}, "guest_to_neighbours_A": {"Ir": [2.56, 2.6, 2.6, 2.75, 2.75, 2.77, 2.77, 2.86, 2.89, 2.89, 3.08]}, "guest_Voronoi_volume_A3": 16.0, "largest_move_of_the_host_A": 0.09, "guest_Bader_charge_e": 1.76, "segregation_energy_eV": 0.02}}, {"form": "in place of Ir, 1.7 Å from the plane", "such_places_per_nm2": 9.02, "r²SCAN": {"site_without_the_guest": {"neighbours": "11 Ir at a mean 2.72 Å", "Voronoi_volume_A3": 15.1}, "guest_to_neighbours_A": {"Ir": [2.67, 2.67, 2.67, 2.67, 2.74, 2.74, 2.77, 2.77, 2.78, 2.83, 2.83, 3.26]}, "guest_Voronoi_volume_A3": 15.3, "largest_move_of_the_host_A": 0.06, "guest_Bader_charge_e": 1.74, "segregation_energy_eV": 0.11}}, {"form": "in place of Ir, 3.0 Å from the plane (the tightest site)", "such_places_per_nm2": 9.02, "r²SCAN": {"site_without_the_guest": {"neighbours": "12 Ir at a mean 2.71 Å", "Voronoi_volume_A3": 14.0}, "guest_to_neighbours_A": {"Ir": [2.66, 2.68, 2.68, 2.7, 2.7, 2.72, 2.72, 2.72, 2.73, 2.73, 2.74, 2.75]}, "guest_Voronoi_volume_A3": 14.1, "largest_move_of_the_host_A": 0.05, "guest_Bader_charge_e": 1.75, "segregation_energy_eV": 0.18}}, {"form": "in place of Ir, 2.4 Å from the plane", "such_places_per_nm2": 9.02, "r²SCAN": {"site_without_the_guest": {"neighbours": "11 Ir at a mean 2.71 Å", "Voronoi_volume_A3": 15.1}, "guest_to_neighbours_A": {"Ir": [2.67, 2.67, 2.69, 2.7, 2.74, 2.74, 2.74, 2.74, 2.76, 2.76, 2.81]}, "guest_Voronoi_volume_A3": 15.4, "largest_move_of_the_host_A": 0.09, "guest_Bader_charge_e": 1.76, "segregation_energy_eV": 0.24}}, {"form": "in place of Ir, 0.6 Å from the plane", "such_places_per_nm2": 9.02, "r²SCAN": {"site_without_the_guest": {"neighbours": "10 Ir at a mean 2.67 Å", "Voronoi_volume_A3": 14.9}, "guest_to_neighbours_A": {"Ir": [2.56, 2.68, 2.68, 2.68, 2.68, 2.71, 2.71, 2.71, 2.75, 2.75]}, "guest_Voronoi_volume_A3": 15.2, "largest_move_of_the_host_A": 0.06, "guest_Bader_charge_e": 1.72, "segregation_energy_eV": 0.5}}], "lowest_form": {"segregation_energy_eV": {"r²SCAN": -0.27, "PBEsol": -0.26, "RPBE": -0.24}, "agreement": "The methods agree on the sign. In r²SCAN, PBEsol and RPBE the boundary binds the guest. They span 0.03 eV, or 11% of the largest."}, "cohesion": {"method": "The cell is parted at the weakest cut that was found for the clean boundary (others may be as weak) by 13 Å of vacuum, with a dipole correction, and relaxed. The change in the work of separation is the guest's energy on the faces less that in its lowest form at the boundary (Rice and Wang's measure), so a positive one strengthens it and a negative one embrittles it. This is ideal brittle parting, with no plasticity, and it matters only as far as the guest gathers there. r²SCAN relaxed 3 of the potential's forms on the faces.", "lab_check": "This sort passed its lab check, of the sign of a guest's effect on cohesion in metals. Most of those measurements are loose, and the size of the change is unchecked.", "with_the_guest_in_its_lowest_form_on_or_just_under_either_face": {"form": "in place of Ir, 2.4 Å beneath the outermost plane of a face", "r²SCAN": {"site_without_the_guest": {"neighbours": "12 Ir at a mean 2.71 Å", "Voronoi_volume_A3": 14.0}, "guest_to_neighbours_A": {"Ir": [2.56, 2.66, 2.66, 2.7, 2.7, 2.73, 2.74, 2.75, 2.76, 2.76, 2.76, 2.76]}, "guest_Voronoi_volume_A3": 14.1, "largest_move_of_the_host_A": 0.04, "guest_Bader_charge_e": 1.8, "change_in_work_function_eV": -0.02, "segregation_energy_eV": -0.52}, "change_in_work_of_separation_eV_per_guest": {"r²SCAN": -0.25, "PBEsol": -0.23, "RPBE": -0.23}, "at_this_coverage": {"r²SCAN": {"J_m2": -0.05, "percent_of_the_clean_work": -1.0}}, "agreement": "The methods agree on the sign. In r²SCAN, PBEsol and RPBE it lowers the work of separation of the boundary. They span 0.02 eV, or 8% of the largest."}, "with_the_guest_left_where_that_cut_finds_it": "That cut misses the guest, which stays 3.0 Å under a face."}, "structure": {"about": "The lowest form at the boundary, relaxed in r²SCAN, in Å, from the guest outwards. The boundary is normal to z.", "cell": [[5.438, 8.156, 0.0], [-5.438, 8.156, 0.0], [0.0, 0.0, 24.958]], "atoms": "Ta 0.00 0.00 0.00; Ir 0.00 0.97 2.47; Ir -1.35 -2.23 -0.72; Ir 1.35 -2.23 -0.72; Ir -2.71 0.02 -0.08; Ir 2.71 0.02 -0.08; Ir -1.36 -1.41 1.89; Ir -1.36 2.30 0.54; Ir 1.36 2.30 0.53; Ir 1.36 -1.41 1.89; Ir -1.36 1.36 -2.00; Ir 1.36 1.37 -2.00; Ir 0.00 -0.87 -2.65; Ir -2.71 0.97 2.43; Ir 2.71 0.97 2.43; Ir 0.00 -3.60 1.19; Ir -2.71 -0.88 -2.64; Ir 2.71 -0.88 -2.64; Ir 0.00 3.65 -1.38; Ir 0.00 -0.93 4.15; Ir -1.36 3.16 3.05; Ir 1.36 3.16 3.05; Ir -2.71 -3.58 1.19; Ir 2.71 -3.58 1.19; Ir -4.08 -1.38 1.88; Ir 4.08 -1.38 1.88; Ir 0.00 4.56 1.18; Ir 0.00 -4.51 -1.38; Ir -2.71 3.62 -1.39; Ir -1.36 -3.13 -3.28; Ir 1.36 -3.13 -3.28; Ir 2.71 3.62 -1.39; Ir -4.07 1.36 -2.01; Ir 4.08 1.36 -2.01; Ir 0.00 2.74 -3.91; Ir 1.36 0.48 -4.58; Ir -1.36 0.48 -4.58; Ir -2.72 -0.91 4.15; Ir 2.72 -0.91 4.15; Ir 0.00 -1.78 -5.23; Ir -2.73 2.76 -3.94; Ir 2.73 2.76 -3.94; Ir 1.36 -3.10 4.76; Ir -1.36 -3.10 4.76; Ir 0.00 2.73 5.32; Ir -1.36 -5.01 3.05; Ir 1.36 -5.01 3.05; Ir -1.36 -5.86 0.54; Ir 1.36 -5.86 0.54; Ir -1.36 5.92 -0.71; Ir 1.37 5.92 -0.71; Ir -2.72 -1.77 -5.21; Ir 2.72 -1.77 -5.21; Ir -4.08 0.48 -4.58; Ir 4.08 0.48 -4.58; Ir 1.36 5.03 -3.28; Ir -1.36 5.03 -3.28; Ir 1.36 0.50 6.00; Ir -1.36 0.50 6.00; Ir 2.72 2.72 5.32; Ir -2.72 2.72 5.32; Ir 0.00 -5.41 -3.91; Ir 0.00 1.84 -6.48; Ir 0.00 -1.77 6.65; Ir -1.36 5.06 4.76; Ir 1.36 5.06 4.76; Ir -1.36 -4.05 -5.83; Ir 1.36 -4.05 -5.83; Ir -1.36 4.11 -5.83; Ir 1.36 4.11 -5.83; Ir 2.72 1.84 -6.49; Ir -2.72 1.84 -6.49; Ir -4.08 0.50 6.00; Ir 4.08 0.50 6.00; Ir -1.36 -0.38 -7.16; Ir 1.36 -0.38 -7.16; Ir 2.72 -1.77 6.65; Ir -2.72 -1.77 6.65; Ir 0.00 -7.19 2.42; Ir 0.00 -5.43 5.32; Ir 0.00 7.28 -2.64; Ir 0.00 1.86 7.90; Ir 0.00 -8.14 -0.08; Ir 0.00 -2.71 -7.72; Ir 0.00 6.38 -5.21; Ir -4.08 -0.38 -7.16; Ir 4.08 -0.38 -7.16; Ir 0.00 7.24 4.15; Ir -1.36 -4.05 7.27; Ir 1.36 -4.05 7.27; Ir 1.36 4.11 7.27; Ir -1.36 4.11 7.27; Ir -2.72 1.86 7.90; Ir 2.72 1.86 7.90; Ir -2.72 -2.71 -7.72; Ir 2.72 -2.71 -7.72; Ir 1.36 -0.41 8.57; Ir -1.36 -0.41 8.57; Ir 0.00 -6.31 -6.48; Ir -1.36 3.26 -8.34; Ir 1.36 3.26 -8.34; Ir 0.00 6.39 6.65; Ir 0.00 5.44 -7.72; Ir 0.00 -0.81 -9.43; Ir -4.08 -0.41 8.57; Ir 4.08 -0.41 8.57; Ir 0.00 -2.70 9.20; Ir -1.36 -4.89 -8.34; Ir 1.36 -4.89 -8.34; Ir -2.72 -0.81 -9.43; Ir 2.72 -0.81 -9.43; Ir 2.72 -2.70 9.20; Ir -2.72 -2.70 9.20; Ir 0.00 -6.30 7.90; Ir -1.36 1.37 -10.05; Ir 1.36 1.37 -10.05; Ir -1.36 3.21 9.83; Ir 1.36 3.21 9.84; Ir 0.00 0.96 10.47; Ir 0.00 5.46 9.20; Ir -2.72 0.96 10.47; Ir 2.72 0.96 10.47; Ir -4.08 1.37 -10.05; Ir 4.08 1.37 -10.05; Ir -1.36 -4.95 9.84; Ir 1.36 -4.95 9.84; Ir 0.00 3.70 -10.61; Ir -1.36 -1.32 11.10; Ir 1.36 -1.32 11.10; Ir 0.00 -4.46 -10.61; Ir -2.72 3.70 -10.61; Ir 2.72 3.70 -10.61; Ir -1.36 -2.23 -11.29; Ir 1.36 -2.23 -11.29; Ir -4.08 -1.32 11.10; Ir 4.08 -1.32 11.10; Ir 0.00 0.04 -11.94; Ir 0.00 7.34 -9.43; Ir -2.72 0.04 -11.94; Ir 2.72 0.04 -11.94; Ir 0.00 -3.59 11.77; Ir -2.72 -3.59 11.77; Ir 2.72 -3.59 11.77; Ir 0.00 4.57 11.77; Ir -1.36 2.31 12.39; Ir 1.36 2.31 12.40; Ir 0.00 -7.19 10.47; Ir -1.36 5.93 -11.29; Ir 1.36 5.93 -11.29; Ir 1.36 -5.85 12.40; Ir -1.36 -5.85 12.40; Ir 0.00 -8.12 -11.94"}, "run_times": ["relaxations with the learned potential PET-MAD, which propose the guest's sites, 3 runs (108 to 152 atoms): 120 to 173 s each on 16 vCPUs (AMD EPYC, Intel Xeon).", "r²SCAN relaxation, 4 runs (108 to 109 atoms): 135 to 554 s each on 8 vCPUs (AMD EPYC).", "r²SCAN single point, with a search for lower electronic states, in the DFT code, 2 runs (108 to 152 atoms): 302 to 891 s each on 16 vCPUs (AMD EPYC).", "r²SCAN single point, with a search for lower electronic states, in the DFT code, 2 runs (108 to 152 atoms): 43 to 83 s each on one H200.", "PBEsol stresses of the perfect crystal, for its lattice, in the DFT code (1 atoms): 5 s on 16 vCPUs (AMD EPYC).", "PBEsol single point, with a search for lower electronic states, in the DFT code, 2 runs (108 atoms): 139 to 247 s each on 8 vCPUs (AMD EPYC).", "RPBE stresses of the perfect crystal, for its lattice, in the DFT code (1 atoms): 5 s on 16 vCPUs (AMD EPYC).", "RPBE single point, with a search for lower electronic states, in the DFT code, 2 runs (108 atoms): 145 to 292 s each on 8 vCPUs (AMD EPYC).", "r²SCAN relaxation, 2 runs (152 atoms): 17 to 19 s each on one H200.", "r²SCAN relaxation, 10 runs (152 atoms): 178 to 482 s each on 16 vCPUs (AMD EPYC, Intel Xeon, Intel Xeon 6975P-C).", "r²SCAN single point, with a search for lower electronic states, in the DFT code, 8 runs (152 atoms): 52 to 94 s each on one H100.", "PBEsol single point, with a search for lower electronic states, in the DFT code, 3 runs (152 atoms): 22 to 29 s each on one H100.", "PBEsol single point, with a search for lower electronic states, in the DFT code, 2 runs (152 atoms): 29 to 31 s each on one H200.", "RPBE single point, with a search for lower electronic states, in the DFT code, 3 runs (152 atoms): 30 to 39 s each on one H100.", "RPBE single point, with a search for lower electronic states, in the DFT code, 2 runs (152 atoms): 24 to 31 s each on one H200.", "r²SCAN relaxation (152 atoms): 21 s on one H100."]}